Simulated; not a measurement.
{"material": "I4/mmm Sr₂ZnN₂(001) on Fm-3m SrS(100)", "family": "junctions of semiconductors and insulators", "design": {"substrate": "SrS", "film": "Sr2ZnN2", "fit": 1}, "method": "One abrupt interface between two stoichiometric slabs in vacuum, at 0 K, with the film strained to the substrate. Indices are on the axes of each space group's standard setting. Each crystal was relaxed beforehand in r²SCAN+rVV10 in VASP. The learned potential PET-MAD ranked its faces and endings, and with D3 chose the arrangement, and but for magnetic metals and some other magnets set the film's thinning and inner displacements and each slab's far face, which DFT holds as they are. r²SCAN+rVV10 in our DFT code (PAW, 480 eV, dipole correction) relaxed up to 6 Å on each side of the interface, and the same atoms of each slab alone, for up to three pairs of endings. The values are those of the pair with the highest work of separation less the cost of its two cuts, which is the potential's less what the bare slabs gain in DFT. Band edges are those of the unstrained bulk crystals in HSE06, plus any spin–orbit shift from r²SCAN in VASP, lined up by the atoms' potentials in each slab's middle, and followed to the interface along any field there.", "check_against_measurements": {"summary": "The valence offsets were compared with published measurements on 103 pairs, whatever face was measured, and the conduction offsets on 40, many of them derived from measured gaps. They were 0.91 and 0.93 eV off (root mean square). Half of the valence offsets were within 0.38 eV, but 19 missed by over 1 eV, and the worst by 3.9 eV. Sorted afterwards, those with a face that is said to be made neutral by a partly filled plane, or with a warning of a field, did no better than predicting no change, and those with a gap of over 6 eV were about 1.2 eV off. The work and the dipole are unchecked. About a fifth of the library was added after this comparison: most of its magnets, ordered alloys and semimetals, every crystal of over 24 atoms, and those with Pr, Nd or a noble gas.", "properties": {"valence offset": {"bar": "missed, with a mean error in a change of 0.92 eV, against a bar of 0.35 and 1.76 for predicting no change", "least_change_taken_as_resolved": "0.95 eV"}, "conduction offset": {"bar": "missed, with a mean error in a change of 0.70 eV, against a bar of 0.35 and 1.42 for predicting no change", "least_change_taken_as_resolved": "0.95 eV"}}}, "known_limit": "Our DFT code often warns that a k-mesh, which is shifted off Γ, lacks the crystal's symmetry. For 107 bulk crystals with that warning, the HSE06 gaps were within 0.1 eV of VASP's. Its effect on the slabs is untested.", "warnings": ["Nothing tests how far the two crystals would react in time, or whether this interface could be grown. Other faces, endings or oxygen contents can give very different values."], "caution": "Some of these results are doubtful; see the notes after them.", "substrate": {"formula": "SrS", "space_group": "Fm-3m", "lattice_lengths_A": [6.025, 6.025, 6.025], "face": "(100)", "cells_in_the_ending": 1, "outer_planes_before_relaxing": "SrS, SrS at 3.0 Å", "on_the_relaxed_bare_face": "each element's outermost atom lies at a depth of 0.0 Å for S and 0.0 Å for Sr", "hse06_gap_eV": 3.42, "r2scan_rvv10_gap_without_spin_orbit_coupling_eV": 2.86, "spin_orbit_coupling_included": true, "bare_ionisation_energy_eV": 5.1, "bare_electron_affinity_eV": 1.68}, "film": {"formula": "Sr2ZnN2", "space_group": "I4/mmm", "lattice_lengths_A": [3.841, 3.841, 12.784], "face": "(001)", "cells_in_the_ending": 1, "outer_planes_before_relaxing": "SrN, Zn at 2.0 Å", "on_the_relaxed_bare_face": "each element's outermost atom lies at a depth of 0.0 Å for Sr, 0.2 Å for N and 2.1 Å for Zn", "note": "The lattice lengths are the unstrained crystal's, and the bare levels the strained film's.", "hse06_gap_eV": 1.62, "r2scan_rvv10_gap_without_spin_orbit_coupling_eV": 1.08, "spin_orbit_coupling_included": true, "bare_ionisation_energy_eV": 2.13, "bare_electron_affinity_eV": 0.51}, "fit": "5 cells of Sr₂ZnN₂(001) on 4 of SrS(100), with [120] along [011], in 72.6 Å² and 148 atoms; the film is strained by −0.8% and −0.8% in the plane and +0.5% along its normal", "values": {"valence_offset_eV": 2.35, "conduction_offset_eV": 0.55, "work_of_separation_J_per_m2": 0.47, "shortest_distance_across_A": 2.63, "interface_dipole_eV": -0.62, "alignment": "staggered (type II), with the lower conduction edge in SrS and the higher valence edge in Sr₂ZnN₂"}, "standard_errors": {}, "definitions": {"valence_offset_eV": "The film's valence edge less the substrate's.", "conduction_offset_eV": "The film's conduction edge less the substrate's.", "work_of_separation_J_per_m2": "The energy to part the interface into two relaxed slabs, with the film still strained.", "shortest_distance_across_A": "The shortest distance between an atom of the substrate and one of the film.", "interface_dipole_eV": "How far joining raises the film's levels against the substrate's, from where a common vacuum level puts them."}, "search": ["the learned potential PET-MAD, with D3's dispersion, relaxed 32 placings, and has a work of separation of 0.46 J/m² for this one", "SrS ends, before relaxing and in one cell of its face, in SrS, SrS at 3.0 Å", "Sr₂ZnN₂ ends, before relaxing and in one cell of its face, in SrN, Zn at 2.0 Å"], "other_endings": [], "bonding": "shortest distance across 2.63 Å (N–Sr, the film's atom first); contacts within 1.17 times their covalent radii and 0.7 Å of both atoms' shortest: N–Sr 1.4 per nm² at 2.63 Å, Sr–S 5.5 per nm² at 3.23–3.24 Å, Sr–Sr 6.9 per nm² at 3.60–3.75 Å", "structure": {"cell_A": [[8.521, 0.0, 0.0], [0.0, 8.521, 0.0], [0.0, 0.0, 56.0]], "symbols": "Sr S Sr S Sr S Sr S Sr S Sr S Sr S Sr S Sr S Sr S Sr S Sr S Sr S Sr S Sr S Sr S Sr S Sr S Sr S Sr S Sr S Sr S Sr S Sr S Sr N Zn N Sr Sr N Zn N Sr Sr N Zn N Sr Sr N Zn N Sr Sr N Zn N Sr Sr N Zn N Sr Sr N Zn N Sr Sr N Zn N Sr Sr N Zn N Sr Sr N Zn N Sr Sr N Zn N Sr Sr N Zn N Sr Sr N Zn N Sr Sr N Zn N Sr Sr N Zn N Sr Sr N Zn N Sr Sr N Zn N Sr Sr N Zn N Sr Sr N Zn N Sr Sr N Zn N Sr", "substrate_atoms": 48, "positions_from_the_learned_potential_A": [[2.13, 2.13, 7.24], [0.0, 4.26, 7.19], [0.0, 0.0, 10.18], [2.13, 2.13, 10.19], [2.13, 2.13, 13.2], [0.0, 0.0, 13.2], [0.0, 0.0, 16.21], [2.13, 2.13, 16.21], [2.1, 2.1, 19.22], [8.52, 8.52, 19.28], [0.0, 0.0, 22.56], [2.09, 2.18, 22.27], [2.13, 6.39, 7.24], [0.0, 0.0, 7.19], [0.0, 4.26, 10.18], [2.13, 6.39, 10.19], [2.13, 6.39, 13.2], [-0.0, 4.26, 13.2], [-0.0, 4.26, 16.21], [2.13, 6.39, 16.21], [2.11, 6.42, 19.22], [0.0, 4.26, 19.22], [8.52, 4.25, 22.09], [2.18, 6.43, 22.27], [6.39, 2.13, 7.24], [4.26, 4.26, 7.19], [4.27, 0.0, 10.18], [6.39, 2.13, 10.19], [6.39, 2.13, 13.2], [4.26, -0.0, 13.2], [4.26, -0.0, 16.21], [6.39, 2.13, 16.21], [6.41, 2.09, 19.22], [4.26, 8.52, 19.22], [4.27, 8.51, 22.1], [6.34, 2.09, 22.27], [6.39, 6.39, 7.24], [4.26, 0.0, 7.19], [4.27, 4.26, 10.18], [6.39, 6.39, 10.19], [6.39, 6.39, 13.2], [4.26, 4.26, 13.2], [4.26, 4.26, 16.21], [6.39, 6.39, 16.21], [6.43, 6.41, 19.21], [4.26, 4.26, 19.2], [4.26, 4.25, 22.03], [6.43, 6.33, 22.27], [3.43, 1.73, 48.81], [4.28, 4.28, 48.51], [4.27, 4.28, 46.69], [4.27, 4.28, 44.87], [3.41, 1.73, 44.68], [4.27, 4.28, 42.32], [3.42, 1.73, 42.12], [3.42, 1.73, 40.29], [3.42, 1.73, 38.46], [4.27, 4.28, 38.26], [3.42, 1.73, 35.9], [4.27, 4.28, 35.69], [4.27, 4.28, 33.87], [4.27, 4.28, 32.04], [3.42, 1.73, 31.83], [4.27, 4.28, 29.52], [3.42, 1.72, 29.34], [5.09, 6.9, 27.53], [5.06, 6.85, 25.72], [4.27, 4.28, 25.65], [5.13, 6.84, 48.81], [5.98, 0.87, 48.51], [5.98, 0.87, 46.69], [5.97, 0.87, 44.87], [5.12, 6.84, 44.68], [5.98, 0.88, 42.32], [5.12, 6.84, 42.12], [5.12, 6.84, 40.29], [5.12, 6.84, 38.46], [5.97, 0.88, 38.26], [5.12, 6.84, 35.9], [5.98, 0.87, 35.69], [5.97, 0.88, 33.87], [5.97, 0.87, 32.04], [5.12, 6.84, 31.83], [5.99, 0.88, 29.46], [5.11, 6.85, 29.34], [6.88, 3.46, 27.52], [6.84, 3.48, 25.72], [5.98, 1.06, 25.3], [0.02, 0.02, 48.81], [0.87, 2.58, 48.51], [0.86, 2.58, 46.69], [0.86, 2.58, 44.87], [0.01, 0.02, 44.68], [0.86, 2.58, 42.32], [0.01, 0.02, 42.12], [0.01, 0.02, 40.29], [0.01, 0.02, 38.46], [0.86, 2.58, 38.26], [0.01, 0.02, 35.9], [0.86, 2.58, 35.69], [0.86, 2.58, 33.87], [0.86, 2.58, 32.04], [0.01, 0.02, 31.83], [0.87, 2.57, 29.46], [0.0, 0.02, 29.01], [1.66, 5.1, 27.53], [1.71, 5.07, 25.73], [1.05, 2.56, 25.3], [1.72, 5.13, 48.81], [2.57, 7.69, 48.51], [2.57, 7.69, 46.69], [2.56, 7.69, 44.87], [1.71, 5.13, 44.68], [2.57, 7.69, 42.32], [1.71, 5.13, 42.12], [1.71, 5.14, 40.29], [1.71, 5.13, 38.46], [2.57, 7.69, 38.26], [1.72, 5.14, 35.9], [2.57, 7.69, 35.69], [2.57, 7.69, 33.87], [2.57, 7.69, 32.04], [1.71, 5.14, 31.83], [2.56, 7.68, 29.46], [1.7, 5.13, 29.34], [3.45, 1.67, 27.53], [3.48, 1.72, 25.72], [2.55, 7.5, 25.3], [6.83, 3.43, 48.81], [7.68, 5.98, 48.51], [7.68, 5.99, 46.69], [7.68, 5.98, 44.87], [6.82, 3.43, 44.68], [7.68, 5.99, 42.32], [6.83, 3.43, 42.12], [6.83, 3.43, 40.29], [6.83, 3.43, 38.46], [7.68, 5.99, 38.26], [6.83, 3.43, 35.9], [7.68, 5.99, 35.69], [7.68, 5.99, 33.87], [7.68, 5.99, 32.04], [6.83, 3.43, 31.83], [7.67, 6.0, 29.46], [6.83, 3.44, 29.34], [0.01, 0.02, 27.17], [0.01, 0.01, 25.29], [7.49, 5.99, 25.29]], "relaxed_positions_A": [[2.13, 2.13, 7.24], [0.0, 4.26, 7.19], [0.0, 0.0, 10.18], [2.13, 2.13, 10.19], [2.13, 2.13, 13.2], [0.0, 0.0, 13.2], [0.0, 0.0, 16.21], [2.13, 2.13, 16.21], [2.1, 2.11, 19.24], [8.52, 8.52, 19.24], [0.0, 0.01, 22.61], [2.09, 2.18, 22.25], [2.13, 6.39, 7.24], [0.0, 0.0, 7.19], [0.0, 4.26, 10.18], [2.13, 6.39, 10.19], [2.13, 6.39, 13.2], [0.0, 4.26, 13.2], [0.0, 4.26, 16.21], [2.13, 6.39, 16.21], [2.11, 6.42, 19.24], [0.0, 4.26, 19.22], [8.52, 4.26, 22.14], [2.18, 6.43, 22.25], [6.39, 2.13, 7.24], [4.26, 4.26, 7.19], [4.27, 0.0, 10.18], [6.39, 2.13, 10.19], [6.39, 2.13, 13.2], [4.26, 0.0, 13.2], [4.26, 0.0, 16.21], [6.39, 2.13, 16.21], [6.41, 2.1, 19.23], [4.26, 8.52, 19.22], [4.26, 8.52, 22.14], [6.34, 2.09, 22.24], [6.39, 6.39, 7.24], [4.26, 0.0, 7.19], [4.27, 4.26, 10.18], [6.39, 6.39, 10.19], [6.39, 6.39, 13.2], [4.26, 4.26, 13.2], [4.26, 4.26, 16.21], [6.39, 6.39, 16.21], [6.42, 6.41, 19.24], [4.26, 4.26, 19.2], [4.26, 4.26, 22.06], [6.43, 6.34, 22.25], [3.42, 1.72, 48.77], [4.27, 4.27, 48.47], [4.27, 4.28, 46.65], [4.27, 4.28, 44.83], [3.41, 1.72, 44.64], [4.27, 4.28, 42.29], [3.42, 1.72, 42.08], [3.42, 1.72, 40.26], [3.42, 1.72, 38.43], [4.27, 4.28, 38.22], [3.42, 1.72, 35.86], [4.27, 4.28, 35.66], [4.27, 4.28, 33.83], [4.27, 4.28, 32.0], [3.42, 1.72, 31.8], [4.27, 4.28, 29.49], [3.42, 1.71, 29.29], [5.09, 6.9, 27.47], [5.06, 6.84, 25.66], [4.27, 4.28, 25.66], [5.13, 6.83, 48.77], [5.98, 0.87, 48.47], [5.97, 0.87, 46.65], [5.97, 0.87, 44.83], [5.12, 6.83, 44.64], [5.97, 0.87, 42.29], [5.12, 6.83, 42.08], [5.12, 6.84, 40.26], [5.12, 6.83, 38.43], [5.97, 0.87, 38.22], [5.12, 6.84, 35.86], [5.97, 0.87, 35.66], [5.97, 0.87, 33.83], [5.97, 0.87, 32.0], [5.12, 6.84, 31.8], [5.98, 0.88, 29.43], [5.11, 6.85, 29.29], [6.89, 3.46, 27.47], [6.83, 3.49, 25.66], [5.99, 1.07, 25.29], [0.01, 0.02, 48.77], [0.86, 2.57, 48.47], [0.86, 2.57, 46.65], [0.86, 2.57, 44.83], [0.0, 0.02, 44.64], [0.86, 2.58, 42.29], [0.01, 0.02, 42.08], [0.01, 0.02, 40.26], [0.01, 0.02, 38.43], [0.86, 2.57, 38.22], [0.01, 0.02, 35.86], [0.86, 2.57, 35.66], [0.86, 2.57, 33.83], [0.86, 2.57, 32.0], [0.01, 0.02, 31.8], [0.87, 2.57, 29.44], [0.01, 0.02, 28.96], [1.64, 5.1, 27.48], [1.71, 5.07, 25.67], [1.06, 2.55, 25.29], [1.72, 5.13, 48.77], [2.57, 7.68, 48.47], [2.57, 7.69, 46.65], [2.56, 7.68, 44.83], [1.71, 5.13, 44.64], [2.56, 7.69, 42.29], [1.71, 5.13, 42.08], [1.71, 5.13, 40.26], [1.71, 5.13, 38.43], [2.56, 7.69, 38.22], [1.71, 5.13, 35.86], [2.56, 7.69, 35.66], [2.56, 7.69, 33.83], [2.56, 7.69, 32.0], [1.71, 5.13, 31.8], [2.56, 7.68, 29.43], [1.7, 5.12, 29.29], [3.45, 1.66, 27.48], [3.48, 1.72, 25.67], [2.54, 7.49, 25.29], [6.83, 3.43, 48.77], [7.68, 5.98, 48.47], [7.68, 5.98, 46.65], [7.67, 5.98, 44.83], [6.82, 3.43, 44.64], [7.68, 5.98, 42.29], [6.82, 3.43, 42.08], [6.82, 3.43, 40.26], [6.82, 3.43, 38.43], [7.68, 5.98, 38.22], [6.82, 3.43, 35.86], [7.68, 5.98, 35.66], [7.68, 5.98, 33.83], [7.68, 5.98, 32.0], [6.82, 3.43, 31.8], [7.67, 5.99, 29.43], [6.84, 3.43, 29.29], [0.01, 0.02, 27.13], [0.01, 0.01, 25.24], [7.48, 6.0, 25.29]], "largest_force_eV_per_A": 0.044}, "notes_on_the_results": {"warnings": ["Alone, the slab of Sr₂ZnN₂ has states deep in its gap, as a face that isn't fully reconstructed does. Its bare levels, the dipole and the work may therefore be far from a real surface's, and so may the line-up where the crystals hardly bond."]}, "run_times": ["structure search with the learned potential PET-MAD and D3 (148 atoms): 146 s on 16 vCPUs (AMD EPYC).", "r²SCAN+rVV10 potentials and edges of a bulk crystal in our DFT code, 2 runs (2 to 5 atoms): 4 s each on 16 vCPUs (AMD EPYC).", "HSE06 band edges of a bulk crystal in our DFT code, 2 runs (2 to 5 atoms): 4 to 6 s each on 16 vCPUs (AMD EPYC).", "r²SCAN+rVV10 relaxation of a slab in our DFT code, 3 runs (48 to 148 atoms): 40 to 371 s each on 16 vCPUs (Intel Xeon).", "r²SCAN+rVV10 single point of a slab in our DFT code, 3 runs (48 to 148 atoms): 53 to 765 s each on 16 vCPUs (Intel Xeon)."]}